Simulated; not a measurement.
{"formula": "LiP4N7", "space_group": "C2/c", "property": "band gap", "method": {"name": "HSE06, without phonons or spin–orbit coupling, but for the values that name the coupling", "program": "dft", "known_error": "In our tests on crystals other than halides to which it gave 4 to 6 eV, HSE06 missed 14 measured band gaps by 0.4 eV on average, nearly always too narrow, and 28 edges of absorption by as much, either way."}, "notes": ["HSE06's band edges were sought on its k-mesh, at points where the ground state's bands lie at or near their edges, and where its own levels pointed to a narrower gap. So a place that symmetry doesn't fix is usually taken from those bands, and is only rough.", "Coordinates of k are in the reciprocal axes of the conventional cell."], "structure": {"cell": {"a": 11.897, "b": 8.315, "c": 5.122, "beta": 101.41}, "sites": [["Li", "4e", 0, 0.2126, 0.25], ["P", "8f", 0.1226, 0.4235, 0.7751], ["P", "8f", 0.1615, 0.0752, 0.8226], ["N", "4e", 0, 0.4972, 0.25], ["N", "8f", 0.1208, 0.064, 0.1034], ["N", "8f", 0.1301, 0.2444, 0.6809], ["N", "8f", 0.1914, 0.4553, 0.0899]], "relaxed_in": "r²SCAN", "starting_structure": "a guess, made by putting other elements into another crystal's structure, and relaxing or resizing it with learned potentials"}, "values": {"band_gap_eV": 5.22, "gap_type": "indirect, but nearly direct", "valence_top_at": "zone-boundary point k = (1, 0, 0)", "conduction_bottom_at": "near k = (0, 0.41, 0)", "least_direct_gap_eV": 5.23, "least_direct_gap_at": "near k = (0, 0.41, 0)", "band_gap_with_spin_orbit_eV": 5.22}, "ground_state": {"method": "r²SCAN", "program": "dft", "energy_above_hull_meV_per_atom": 0, "band_gap_eV": 4.34, "magnetic_order": "none"}, "notes_on_the_results": {"notes": ["Spin–orbit coupling doesn't change the gap in r²SCAN on this structure, and so is taken not to change HSE06's."]}, "run_times": {"this_property": ["HSE06 single point with band energies (24 atoms, 36 k-points, bands at 5 k-points): 18 s on 16 vCPUs (Intel Xeon).", "r²SCAN+SOC single point with band energies (24 atoms, 45 k-points, with a search for the band edges over many further k-points): 16 s on 16 vCPUs (Intel Xeon).", "Together these used 9.1 vCPU-minutes.", "Of these, the runs added for a study of the band edges with spin–orbit coupling (methods run: r²SCAN+SOC) used 4.3 vCPU-minutes.", "A calculation may also rest on runs that weren't added for it."]}}